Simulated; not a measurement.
{"material": "I4/mcm SrS₂(001) on P-3m1 Rb₂PtC₂(10-10)", "family": "junctions of semiconductors and insulators", "design": {"substrate": "Rb2PtC2", "film": "SrS2", "fit": 1}, "method": "One abrupt interface between two stoichiometric slabs in vacuum, at 0 K, with the film strained to the substrate. Indices are on the axes of each space group's standard setting. Each crystal was relaxed beforehand in r²SCAN+rVV10 in VASP. The learned potential PET-MAD ranked its faces and endings, and with D3 chose the arrangement, and but for magnetic metals and some other magnets set the film's thinning and inner displacements and each slab's far face, which DFT holds as they are. r²SCAN+rVV10 in our DFT code (PAW, 480 eV, dipole correction) relaxed up to 6 Å on each side of the interface, and the same atoms of each slab alone, for up to three pairs of endings. The values are those of the pair with the highest work of separation less the cost of its two cuts, which is the potential's less what the bare slabs gain in DFT. Band edges are those of the unstrained bulk crystals in HSE06, plus any spin–orbit shift from r²SCAN in VASP, lined up by the atoms' potentials in each slab's middle, and followed to the interface along any field there.", "check_against_measurements": {"summary": "The valence offsets were compared with published measurements on 103 pairs, whatever face was measured, and the conduction offsets on 40, many of them derived from measured gaps. They were 0.91 and 0.93 eV off (root mean square). Half of the valence offsets were within 0.38 eV, but 19 missed by over 1 eV, and the worst by 3.9 eV. Sorted afterwards, those with a face that is said to be made neutral by a partly filled plane, or with a warning of a field, did no better than predicting no change, and those with a gap of over 6 eV were about 1.2 eV off. The work and the dipole are unchecked. About a fifth of the library was added after this comparison: most of its magnets, ordered alloys and semimetals, every crystal of over 24 atoms, and those with Pr, Nd or a noble gas.", "properties": {"valence offset": {"bar": "missed, with a mean error in a change of 0.92 eV, against a bar of 0.35 and 1.76 for predicting no change", "least_change_taken_as_resolved": "0.95 eV"}, "conduction offset": {"bar": "missed, with a mean error in a change of 0.70 eV, against a bar of 0.35 and 1.42 for predicting no change", "least_change_taken_as_resolved": "0.95 eV"}}}, "known_limit": "Our DFT code often warns that a k-mesh, which is shifted off Γ, lacks the crystal's symmetry. For 107 bulk crystals with that warning, the HSE06 gaps were within 0.1 eV of VASP's. Its effect on the slabs is untested.", "warnings": ["Nothing tests how far the two crystals would react in time, or whether this interface could be grown. Other faces, endings or oxygen contents can give very different values."], "caution": "Some of these results are doubtful; see the notes after them.", "substrate": {"formula": "Rb2PtC2", "space_group": "P-3m1", "lattice_lengths_A": [5.352, 5.352, 5.191], "face": "(10-10)", "cells_in_the_ending": 1, "outer_planes_before_relaxing": "Rb, PtC₂ at 1.5 Å", "on_the_relaxed_bare_face": "each element's outermost atom lies at a depth of 0.0 Å for Rb, 1.4 Å for C and 1.4 Å for Pt", "hse06_gap_eV": 1.49, "r2scan_rvv10_gap_without_spin_orbit_coupling_eV": 1.19, "spin_orbit_coupling_included": true, "bare_ionisation_energy_eV": 1.96, "bare_electron_affinity_eV": 0.47}, "film": {"formula": "SrS2", "space_group": "I4/mcm", "lattice_lengths_A": [6.103, 6.103, 7.635], "face": "(001)", "cells_in_the_ending": 1, "outer_planes_before_relaxing": "S₂, Sr₂ at 1.9 Å (the cut goes through a plane of S₄, and leaves it partly filled, with S₂)", "on_the_relaxed_bare_face": "each element's outermost atom lies at a depth of 0.0 Å for S and 1.5 Å for Sr", "note": "The lattice lengths are the unstrained crystal's, and the bare levels the strained film's.", "hse06_gap_eV": 2.38, "r2scan_rvv10_gap_without_spin_orbit_coupling_eV": 1.68, "spin_orbit_coupling_included": true, "bare_ionisation_energy_eV": 5.62, "bare_electron_affinity_eV": 3.24}, "fit": "4 cells of SrS₂(001) on 5 of Rb₂PtC₂(10-10), with [100] along [1-21-6], in 138.9 Å² and 245 atoms; the film is strained by −2.0% and −4.9% in the plane and +2.4% along its normal", "values": {"valence_offset_eV": -1.63, "conduction_offset_eV": -0.74, "work_of_separation_J_per_m2": 0.16, "shortest_distance_across_A": 3.23, "interface_dipole_eV": 2.03, "alignment": "staggered (type II), with the lower conduction edge in SrS₂ and the higher valence edge in Rb₂PtC₂"}, "standard_errors": {}, "definitions": {"valence_offset_eV": "The film's valence edge less the substrate's.", "conduction_offset_eV": "The film's conduction edge less the substrate's.", "work_of_separation_J_per_m2": "The energy to part the interface into two relaxed slabs, with the film still strained.", "shortest_distance_across_A": "The shortest distance between an atom of the substrate and one of the film.", "interface_dipole_eV": "How far joining raises the film's levels against the substrate's, from where a common vacuum level puts them."}, "search": ["the learned potential PET-MAD, with D3's dispersion, relaxed 32 placings, and has a work of separation of 0.43 J/m² for this one", "Rb₂PtC₂ ends, before relaxing and in one cell of its face, in Rb, PtC₂ at 1.5 Å", "SrS₂ ends, before relaxing and in one cell of its face, in S₂, Sr₂ at 1.9 Å (the cut goes through a plane of S₄, and leaves it partly filled, with S₂)"], "other_endings": [], "bonding": "shortest distance across 3.23 Å (S–Rb, the film's atom first); contacts within 1.17 times their covalent radii and 0.7 Å of both atoms' shortest: S–Rb 4.3 per nm² at 3.23–3.47 Å", "structure": {"cell_A": [[-10.381, 5.352, 0.0], [-5.191, -10.704, 0.0], [0.0, 0.0, 57.6]], "symbols": "Rb Pt C C Rb Rb Pt C C Rb Rb Pt C C Rb Rb Pt C C Rb Rb Pt C C Rb Rb Pt C C Rb Rb Pt C C Rb Rb Pt C C Rb Rb Pt C C Rb Rb Pt C C Rb Rb Pt C C Rb Rb Pt C C Rb Rb Pt C C Rb Rb Pt C C Rb Rb Pt C C Rb Rb Pt C C Rb Rb Pt C C Rb Rb Pt C C Rb Rb Pt C C Rb Rb Pt C C Rb Rb Pt C C Rb Rb Pt C C Rb Rb Pt C C Rb Rb Pt C C Rb Rb Pt C C Rb S S Sr Sr S S S S Sr Sr S S S S Sr Sr S S S S Sr Sr S S S S Sr Sr S S S S Sr Sr S S S S Sr Sr S S S S Sr Sr S S S S Sr Sr S S S S Sr Sr S S S S Sr Sr S S S S Sr Sr S S S S Sr Sr S S S S Sr Sr S S S S Sr Sr S S S S Sr Sr S S S S Sr Sr S S S S Sr Sr S S S S Sr Sr S S S S Sr Sr S S", "substrate_atoms": 125, "positions_from_the_learned_potential_A": [[-8.75, -2.68, 7.03], [-10.6, -5.36, 8.43], [-7.37, -5.36, 8.45], [-8.63, -5.36, 8.47], [-6.64, -2.68, 10.03], [-8.97, 0.0, 11.51], [-10.38, -2.68, 13.05], [-7.15, -2.68, 13.05], [-8.42, -2.68, 13.05], [-6.66, -5.35, 14.59], [-8.91, -2.68, 16.14], [-10.38, -5.35, 17.68], [-7.15, -5.35, 17.68], [-8.42, -5.35, 17.68], [-6.66, -2.68, 19.23], [-8.91, -0.0, 20.77], [-10.38, -2.68, 22.32], [-7.15, -2.68, 22.32], [-8.42, -2.68, 22.32], [-6.65, -5.35, 23.87], [-8.92, -2.69, 25.52], [-10.37, -5.45, 26.88], [-7.15, -5.36, 26.88], [-8.41, -5.4, 26.9], [-6.38, -2.64, 28.69], [-8.75, 2.68, 7.03], [-10.6, -0.01, 8.43], [-7.37, -0.0, 8.45], [-8.63, -0.0, 8.47], [-6.64, 2.67, 10.03], [-14.16, -5.35, 11.51], [-10.38, 2.68, 13.05], [-7.15, 2.68, 13.05], [-8.42, 2.68, 13.05], [-6.66, 0.0, 14.59], [-8.91, 2.68, 16.14], [-10.38, 0.0, 17.68], [-7.15, 0.0, 17.68], [-8.42, 0.0, 17.68], [-6.66, 2.68, 19.23], [-14.1, -5.35, 20.77], [-10.38, 2.68, 22.32], [-7.15, 2.68, 22.32], [-8.42, 2.68, 22.32], [-6.67, -0.0, 23.87], [-8.91, 2.69, 25.44], [-10.37, 0.07, 26.87], [-7.15, 0.02, 26.89], [-8.41, 0.03, 26.9], [-6.88, 2.56, 28.81], [-3.56, -2.68, 7.03], [-5.41, -5.36, 8.43], [-12.56, -0.0, 8.45], [-3.44, -5.36, 8.47], [-1.45, -2.68, 10.03], [-3.78, 0.0, 11.51], [-5.19, -2.68, 13.05], [-1.96, -2.68, 13.05], [-3.23, -2.68, 13.05], [-11.85, 0.0, 14.59], [-3.72, -2.68, 16.14], [-5.19, -5.35, 17.68], [-12.34, 0.0, 17.68], [-3.23, -5.35, 17.68], [-1.47, -2.68, 19.23], [-3.72, -0.0, 20.77], [-5.19, -2.68, 22.32], [-1.96, -2.68, 22.32], [-3.23, -2.68, 22.32], [-11.85, 0.0, 23.87], [-3.69, -2.65, 25.46], [-5.19, -5.33, 26.87], [-12.34, 0.09, 26.88], [-3.22, -5.3, 26.89], [-1.33, -2.59, 28.81], [-8.75, -8.03, 7.03], [-5.41, -0.01, 8.43], [-2.18, -0.0, 8.45], [-3.44, -0.0, 8.47], [-6.64, -8.03, 10.03], [-8.97, -5.35, 11.51], [-10.38, -8.03, 13.05], [-7.15, -8.03, 13.05], [-8.42, -8.03, 13.05], [-1.47, 0.0, 14.59], [-8.91, -8.03, 16.14], [-5.19, 0.0, 17.68], [-1.96, 0.0, 17.68], [-3.23, 0.0, 17.68], [-6.66, -8.03, 19.23], [-8.91, -5.35, 20.77], [-10.38, -8.03, 22.32], [-7.15, -8.03, 22.32], [-8.42, -8.03, 22.32], [-1.46, -0.0, 23.88], [-8.97, -8.04, 25.41], [-5.18, 0.03, 26.87], [-1.96, 0.01, 26.89], [-3.22, 0.02, 26.9], [-7.04, -8.03, 28.65], [-13.94, -2.68, 7.03], [-0.22, -0.01, 8.43], [-12.56, -5.36, 8.45], [-13.82, -5.36, 8.47], [-11.83, -2.68, 10.03], [-3.78, -5.35, 11.51], [-5.19, -8.03, 13.05], [-12.34, -2.68, 13.05], [-13.61, -2.68, 13.05], [-11.85, -5.35, 14.59], [-14.1, -2.68, 16.14], [-5.19, -10.7, 17.68], [-12.34, -5.35, 17.68], [-13.61, -5.35, 17.68], [-11.85, -2.68, 19.23], [-3.72, -5.35, 20.77], [-5.19, -8.03, 22.32], [-12.34, -2.68, 22.32], [-13.61, -2.68, 22.32], [-11.84, -5.35, 23.88], [-14.22, -2.66, 25.47], [-15.57, -5.35, 26.88], [-12.34, -5.44, 26.89], [-13.6, -5.38, 26.89], [-11.87, -2.68, 28.42], [-10.19, 2.18, 50.49], [-3.14, 0.45, 50.57], [-5.44, -2.72, 48.73], [-1.55, -1.38, 48.94], [-6.41, -9.81, 46.91], [-1.87, -3.66, 46.91], [-3.76, -1.02, 46.85], [-9.71, 3.62, 46.86], [-1.54, -1.38, 44.89], [-10.63, -0.04, 44.95], [-10.31, 2.25, 42.97], [-3.16, 0.34, 42.97], [-5.07, -10.39, 42.97], [-3.2, -3.07, 42.97], [-10.63, -0.04, 40.99], [-1.54, -1.38, 41.04], [-6.41, -9.79, 39.06], [-1.86, -3.68, 39.06], [-3.78, -1.02, 39.06], [-9.69, 3.62, 39.06], [-1.54, -1.38, 37.08], [-10.63, -0.04, 37.13], [-10.33, 2.3, 35.11], [-3.15, 0.31, 35.13], [-5.11, -10.41, 35.08], [-3.17, -3.05, 35.08], [-10.61, -0.03, 33.23], [-1.57, -1.36, 33.2], [-3.9, -1.08, 31.3], [-9.63, 3.66, 31.33], [-5.0, -0.49, 50.49], [-8.33, 3.12, 50.57], [-10.63, -0.04, 48.73], [-6.74, 1.3, 48.94], [-11.6, -7.13, 46.91], [-7.06, -0.98, 46.91], [-8.95, 1.66, 46.85], [-4.52, 0.94, 46.86], [-6.73, 1.3, 44.89], [-5.44, -2.72, 44.95], [-5.11, -0.42, 42.97], [-8.35, 3.01, 42.97], [-10.26, -7.71, 42.97], [-8.39, -0.39, 42.97], [-5.44, -2.72, 40.99], [-6.74, 1.3, 41.04], [-11.6, -7.11, 39.06], [-7.05, -1.0, 39.06], [-8.97, 1.65, 39.06], [-4.5, 0.94, 39.06], [-6.73, 1.3, 37.08], [-5.44, -2.72, 37.13], [-5.13, -0.4, 35.13], [-8.33, 2.97, 35.11], [-10.3, -7.73, 35.09], [-8.36, -0.37, 35.08], [-5.43, -2.74, 33.24], [-6.7, 1.27, 33.2], [-9.02, 1.63, 31.34], [-4.38, 0.99, 31.3], [-12.79, -3.17, 50.49], [-5.73, -4.9, 50.57], [-8.03, -8.07, 48.73], [-4.15, -6.73, 48.94], [-3.81, -4.45, 46.91], [-4.47, -9.01, 46.91], [-6.36, -6.37, 46.85], [-12.31, -1.74, 46.86], [-4.14, -6.73, 44.89], [-13.22, -5.39, 44.95], [-12.9, -3.1, 42.97], [-5.76, -5.02, 42.97], [-2.48, -5.04, 42.97], [-5.8, -8.42, 42.97], [-13.22, -5.39, 40.99], [-4.14, -6.73, 41.04], [-3.82, -4.43, 39.06], [-4.46, -9.03, 39.06], [-6.37, -6.38, 39.06], [-12.29, -1.73, 39.06], [-4.14, -6.73, 37.08], [-13.22, -5.39, 37.13], [-12.91, -3.08, 35.15], [-5.74, -5.04, 35.15], [-2.5, -5.05, 35.09], [-5.78, -8.41, 35.09], [-13.24, -5.41, 33.23], [-4.14, -6.74, 33.25], [-6.43, -6.38, 31.45], [-12.24, -1.69, 31.45], [-7.59, -5.84, 50.49], [-10.92, -2.23, 50.57], [-13.22, -5.39, 48.73], [-9.34, -4.06, 48.94], [-9.0, -1.78, 46.91], [-9.66, -6.33, 46.91], [-11.55, -3.69, 46.85], [-7.12, -4.41, 46.86], [-9.33, -4.06, 44.89], [-8.03, -8.07, 44.95], [-7.71, -5.77, 42.97], [-10.95, -2.34, 42.97], [-7.67, -2.36, 42.97], [-10.99, -5.75, 42.97], [-8.03, -8.07, 40.99], [-9.33, -4.06, 41.04], [-9.01, -1.76, 39.06], [-9.65, -6.35, 39.06], [-11.56, -3.7, 39.06], [-7.1, -4.41, 39.06], [-9.33, -4.06, 37.08], [-8.03, -8.07, 37.13], [-7.72, -5.74, 35.15], [-10.94, -2.36, 35.15], [-7.69, -2.37, 35.09], [-10.97, -5.73, 35.08], [-8.05, -8.06, 33.25], [-9.34, -4.05, 33.25], [-11.64, -3.71, 31.46], [-7.06, -4.37, 31.43]], "relaxed_positions_A": [[-8.75, -2.68, 7.03], [-10.6, -5.36, 8.43], [-7.37, -5.36, 8.45], [-8.63, -5.36, 8.47], [-6.64, -2.68, 10.03], [-8.97, 0.0, 11.51], [-10.38, -2.68, 13.05], [-7.15, -2.68, 13.05], [-8.42, -2.68, 13.05], [-6.66, -5.35, 14.59], [-8.91, -2.68, 16.14], [-10.38, -5.35, 17.68], [-7.15, -5.35, 17.68], [-8.42, -5.35, 17.68], [-6.66, -2.68, 19.23], [-8.91, 0.0, 20.77], [-10.38, -2.68, 22.32], [-7.15, -2.68, 22.32], [-8.42, -2.68, 22.32], [-6.67, -5.34, 23.86], [-8.89, -2.68, 25.48], [-10.36, -5.43, 26.94], [-7.13, -5.36, 26.93], [-8.4, -5.39, 26.95], [-6.43, -2.66, 28.67], [-8.75, 2.68, 7.03], [-10.6, -0.01, 8.43], [-7.37, -0.0, 8.45], [-8.63, -0.0, 8.47], [-6.64, 2.67, 10.03], [-14.16, -5.35, 11.51], [-10.38, 2.68, 13.05], [-7.15, 2.68, 13.05], [-8.42, 2.68, 13.05], [-6.66, 0.0, 14.59], [-8.91, 2.68, 16.14], [-10.38, 0.0, 17.68], [-7.15, 0.0, 17.68], [-8.42, 0.0, 17.68], [-6.66, 2.68, 19.23], [-14.1, -5.35, 20.77], [-10.38, 2.68, 22.32], [-7.15, 2.68, 22.32], [-8.42, 2.68, 22.32], [-6.67, -0.01, 23.87], [-8.89, 2.68, 25.41], [-10.36, 0.05, 26.94], [-7.12, 0.01, 26.95], [-8.4, 0.02, 26.97], [-6.94, 2.62, 28.76], [-3.56, -2.68, 7.03], [-5.41, -5.36, 8.43], [-12.56, -0.0, 8.45], [-3.44, -5.36, 8.47], [-1.45, -2.68, 10.03], [-3.78, 0.0, 11.51], [-5.19, -2.68, 13.05], [-1.96, -2.68, 13.05], [-3.23, -2.68, 13.05], [-11.85, 0.0, 14.59], [-3.72, -2.68, 16.14], [-5.19, -5.35, 17.68], [-12.34, 0.0, 17.68], [-3.23, -5.35, 17.68], [-1.47, -2.68, 19.23], [-3.72, 0.0, 20.77], [-5.19, -2.68, 22.32], [-1.96, -2.68, 22.32], [-3.23, -2.68, 22.32], [-11.85, -0.0, 23.87], [-3.67, -2.66, 25.43], [-5.17, -5.34, 26.93], [-12.32, 0.07, 26.94], [-3.21, -5.31, 26.95], [-1.44, -2.6, 28.77], [-8.75, -8.03, 7.03], [-5.41, -0.01, 8.43], [-2.18, -0.0, 8.45], [-3.44, -0.0, 8.47], [-6.64, -8.03, 10.03], [-8.97, -5.35, 11.51], [-10.38, -8.03, 13.05], [-7.15, -8.03, 13.05], [-8.42, -8.03, 13.05], [-1.47, 0.0, 14.59], [-8.91, -8.03, 16.14], [-5.19, 0.0, 17.68], [-1.96, 0.0, 17.68], [-3.23, 0.0, 17.68], [-6.66, -8.03, 19.23], [-8.91, -5.35, 20.77], [-10.38, -8.03, 22.32], [-7.15, -8.03, 22.32], [-8.42, -8.03, 22.32], [-1.47, -0.0, 23.86], [-8.95, -8.04, 25.38], [-5.16, 0.02, 26.93], [-1.93, 0.0, 26.94], [-3.21, 0.01, 26.95], [-7.17, -8.03, 28.65], [-13.94, -2.68, 7.03], [-0.22, -0.01, 8.43], [-12.56, -5.36, 8.45], [-13.82, -5.36, 8.47], [-11.83, -2.68, 10.03], [-3.78, -5.35, 11.51], [-5.19, -8.03, 13.05], [-12.34, -2.68, 13.05], [-13.61, -2.68, 13.05], [-11.85, -5.35, 14.59], [-14.1, -2.68, 16.14], [-5.19, -10.7, 17.68], [-12.34, -5.35, 17.68], [-13.61, -5.35, 17.68], [-11.85, -2.68, 19.23], [-3.72, -5.35, 20.77], [-5.19, -8.03, 22.32], [-12.34, -2.68, 22.32], [-13.61, -2.68, 22.32], [-11.85, -5.34, 23.87], [-14.2, -2.67, 25.43], [-15.55, -5.35, 26.95], [-12.32, -5.43, 26.94], [-13.59, -5.38, 26.96], [-12.03, -2.68, 28.44], [-10.19, 2.19, 50.49], [-3.14, 0.45, 50.57], [-5.44, -2.71, 48.73], [-1.56, -1.37, 48.94], [-6.41, -9.8, 46.91], [-1.87, -3.65, 46.92], [-3.76, -1.01, 46.85], [-9.71, 3.62, 46.86], [-1.54, -1.38, 44.9], [-10.63, -0.04, 44.95], [-10.31, 2.26, 42.97], [-3.16, 0.34, 42.97], [-5.08, -10.39, 42.97], [-3.2, -3.06, 42.97], [-10.63, -0.04, 40.99], [-1.55, -1.38, 41.04], [-6.41, -9.78, 39.06], [-1.86, -3.67, 39.06], [-3.78, -1.02, 39.06], [-9.69, 3.63, 39.06], [-1.54, -1.38, 37.08], [-10.63, -0.04, 37.13], [-10.33, 2.31, 35.15], [-3.16, 0.33, 35.18], [-5.12, -10.41, 35.12], [-3.18, -3.06, 35.15], [-10.58, 0.02, 33.19], [-1.63, -1.34, 33.18], [-3.92, -1.14, 31.35], [-9.73, 3.65, 31.38], [-5.0, -0.49, 50.49], [-8.33, 3.13, 50.57], [-10.63, -0.04, 48.73], [-6.75, 1.3, 48.94], [-11.6, -7.12, 46.91], [-7.06, -0.98, 46.92], [-8.95, 1.66, 46.85], [-4.52, 0.94, 46.86], [-6.73, 1.3, 44.9], [-5.44, -2.71, 44.95], [-5.12, -0.42, 42.97], [-8.35, 3.02, 42.97], [-10.27, -7.71, 42.97], [-8.39, -0.39, 42.97], [-5.44, -2.71, 40.99], [-6.74, 1.3, 41.04], [-11.6, -7.11, 39.06], [-7.06, -1.0, 39.06], [-8.97, 1.66, 39.06], [-4.5, 0.95, 39.06], [-6.73, 1.3, 37.08], [-5.44, -2.71, 37.13], [-5.12, -0.4, 35.18], [-8.34, 2.97, 35.16], [-10.29, -7.72, 35.15], [-8.35, -0.37, 35.13], [-5.43, -2.75, 33.23], [-6.64, 1.27, 33.18], [-8.93, 1.64, 31.4], [-4.35, 1.04, 31.36], [-12.79, -3.16, 50.49], [-5.73, -4.9, 50.57], [-8.03, -8.07, 48.73], [-4.15, -6.73, 48.94], [-3.81, -4.45, 46.91], [-4.47, -9.0, 46.92], [-6.36, -6.36, 46.85], [-12.31, -1.73, 46.86], [-4.14, -6.73, 44.9], [-13.22, -5.39, 44.95], [-12.9, -3.09, 42.97], [-5.76, -5.01, 42.97], [-2.48, -5.03, 42.97], [-5.8, -8.42, 42.97], [-13.22, -5.39, 40.99], [-4.14, -6.73, 41.04], [-3.82, -4.43, 39.06], [-4.46, -9.03, 39.06], [-6.37, -6.37, 39.06], [-12.29, -1.73, 39.06], [-4.14, -6.73, 37.08], [-13.22, -5.39, 37.13], [-12.91, -3.08, 35.17], [-5.75, -5.05, 35.19], [-2.49, -5.04, 35.13], [-5.77, -8.41, 35.13], [-13.27, -5.45, 33.19], [-4.11, -6.73, 33.21], [-6.41, -6.42, 31.47], [-12.18, -1.67, 31.5], [-7.6, -5.84, 50.49], [-10.92, -2.22, 50.57], [-13.22, -5.39, 48.73], [-9.34, -4.05, 48.94], [-9.0, -1.77, 46.91], [-9.66, -6.33, 46.92], [-11.55, -3.69, 46.85], [-7.12, -4.41, 46.86], [-9.33, -4.05, 44.9], [-8.03, -8.07, 44.95], [-7.71, -5.77, 42.97], [-10.95, -2.34, 42.97], [-7.67, -2.36, 42.97], [-10.99, -5.74, 42.97], [-8.03, -8.07, 40.99], [-9.33, -4.05, 41.04], [-9.01, -1.75, 39.06], [-9.65, -6.35, 39.06], [-11.56, -3.7, 39.06], [-7.1, -4.4, 39.06], [-9.33, -4.05, 37.08], [-8.03, -8.07, 37.13], [-7.73, -5.73, 35.19], [-10.94, -2.35, 35.17], [-7.7, -2.37, 35.13], [-10.98, -5.74, 35.13], [-8.04, -8.03, 33.23], [-9.36, -4.04, 33.21], [-11.66, -3.77, 31.48], [-7.07, -4.36, 31.47]], "largest_force_eV_per_A": 0.106}, "notes_on_the_results": {"warnings": ["The slab of Rb₂PtC₂ carries a field, by which its levels are put 0.15 eV higher at the interface than in its middle. The values are less sure for that.", "SrS₂'s bare levels, and so the dipole, are those of its partly filled plane, and may be far from a real surface's. So may the line-up, where the crystals hardly bond.", "The joined cell has next to no gap in r²SCAN, so the offsets depend on how the states there are filled."]}, "run_times": ["structure search with the learned potential PET-MAD and D3 (245 atoms): 309 s on 16 vCPUs (Intel Xeon).", "r²SCAN+rVV10 potentials and edges of a bulk crystal in our DFT code, 2 runs (5 to 6 atoms): 4 to 5 s each on 16 vCPUs (AMD EPYC).", "HSE06 band edges of a bulk crystal in our DFT code, 2 runs (5 to 6 atoms): 6 to 10 s each on 16 vCPUs (AMD EPYC).", "r²SCAN+rVV10 relaxation of a slab in our DFT code, 3 runs (120 to 245 atoms): 87 to 3,869 s each on 16 vCPUs (Intel Xeon).", "r²SCAN+rVV10 single point of a slab in our DFT code, 3 runs (120 to 245 atoms): 68 to 792 s each on 16 vCPUs (Intel Xeon)."]}